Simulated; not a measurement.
{"formula": "PtSe2Br2", "space_group": "C2/m", "property": "orbital make-up of the electronic states", "method": {"name": "r²SCAN+rVV10, with Löwdin's projections of the states", "program": "our DFT code", "known_error": "In our tests on 61 crystals, our DFT code and VASP agreed within 0.05 eV on a centre and 1 point on a share nine times in ten, but another choice of orbitals often changes a share by 10 to 60% of itself, and typically moves a centre by 0.1 eV, or by 0.3 for an early metal's d and 0.7 for a metal's p."}, "notes": ["Our DFT code projects the states on free atoms' orbitals, made orthogonal by Löwdin's method, and our own script averages over energy, so counts and shares are approximate.", "A shell's centre is the mean energy of the middle 80% of its filled states, over all its element's atoms, and its marks are the means around their 10% and 90% points. Its count includes its share of the bonds, so a formally empty shell has one too.", "Energies are from the valence-band top, and states are counted down to −12 eV, or −17 for Se 4p and Br 4p. A shell may have gaps between its marks, so its centre is a mean and needn't be a level. Weight in a distant band can pull a mark far out, and the centre too.", "The shares of the highest filled and the lowest empty state are means over any states that are degenerate with them. Those within 0.3 eV can differ, since a flatter band nearby can outweigh that state.", "The rest of the states lies in shells that aren't named, such as most elements' outer s, or in no orbital, as between the atoms. Most metals' empty p shells aren't projected on, so their neighbours' counts and shares take in part of that weight.", "These states are calculated without spin–orbit coupling, which would split Br 4p, Pt 5d and Se 4p."], "caution": "The crystal's structure or ground state is in some doubt; see the notes after the results.", "structure": {"cell": {"a": 14.173, "b": 3.78, "c": 4.665, "beta": 98.9}, "sites": [["Pt", "2a", 0, 0, 0], ["Se", "4i", 0.4417, 0, 0.2846], ["Br", "4i", 0.1666, 0, 0.2578]], "relaxed_in": "r²SCAN+rVV10", "starting_structure": "a guess, made by putting other elements into another crystal's structure, and relaxing or resizing it with learned potentials"}, "values": {"filled_shells": {"Pt 5d": {"electrons_per_atom": 8.4, "centre_eV": -4.07, "lower_mark_eV": -5.8, "upper_mark_eV": -1.6}, "Se 4p": {"electrons_per_atom": 4.0, "centre_eV": -3.87, "lower_mark_eV": null, "upper_mark_eV": -1.0}, "Br 4p": {"electrons_per_atom": 5.3, "centre_eV": -2.2, "lower_mark_eV": -5.1, "upper_mark_eV": -0.7}}, "shares_within_0.3_eV_of_the_valence_band_top_percent": {"Br 4p": 58, "Se 4p": 33, "Pt 5d": 7, "the rest": 2}, "shares_within_0.3_eV_of_the_conduction_band_bottom_percent": {"Se 4p": 41, "Pt 5d": 33, "Br 4p": 19, "the rest": 6}, "shares_of_the_highest_filled_state_percent": {"Se 4p": 79, "Br 4p": 17, "the rest": 3}, "shares_of_the_lowest_empty_state_percent": {"Se 4p": 52, "Pt 5d": 37, "Br 4p": 5, "the rest": 7}}, "ground_state": {"method": "r²SCAN+rVV10", "program": "our DFT code", "energy_above_hull_meV_per_atom": 0, "magnetic_order": "none"}, "notes_on_the_results": {"notes": ["Part of Se 4p lies far down, among the s bands, which pull its lower mark down to −6.9 eV, so that isn't given as a value.", "The remaining notes are on the crystal's structure and ground state.", "In our tests on compounds of Rh, Ir, Pd, Pt or Au with oxygen or a halogen, so narrow a gap in r²SCAN+rVV10 was typically 45 to 65% narrower than HSE06's, which may itself be too wide."]}, "run_times": {"this_property": ["Our DFT code, r²SCAN+rVV10 single point with density of states (5 atoms, 448 k-points, 2,700-point k-mesh for the density of states): 15 s on 16 vCPUs (AMD EPYC)."]}}